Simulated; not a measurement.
{"formula": "BaRhSiN", "space_group": "P4/nmm", "property": "Bader charges", "method": {"name": "r²SCAN, with Bader's analysis of the density", "program": "our DFT code", "known_error": "In our tests on over 100 crystals, our DFT code's and VASP's mean charges of an element differed by 0.01 e in the median, and by about 0.3 e at most, in perchlorates, where our DFT code's match a calculation with all the electrons."}, "notes": ["A Bader charge is not an oxidation state: in a salt it's usually smaller, and in an alloy it also counts how the atoms share the space.", "Our own script averages the atoms' charges, and gives any maximum of the density on a bond between two like atoms of a non-metal or metalloid to those atoms.", "Electrons between the atoms, as in an electride, count as an atom's unless the density has a maximum there."], "caution": "The crystal's structure or ground state is in some doubt; see the notes after the results.", "structure": {"origin_choice": 2, "cell": {"a": 4.125, "c": 8.666}, "sites": [["Ba", "2c", 0.25, 0.25, 0.3445], ["Rh", "2a", 0.75, 0.25, 0], ["Si", "2c", 0.25, 0.25, 0.8632], ["N", "2c", 0.25, 0.25, 0.6682]], "relaxed_in": "r²SCAN", "starting_structure": "a guess, made by putting other elements into another crystal's structure, and relaxing or resizing it with learned potentials"}, "values": {"mean_charges_e": {"Ba": 1.43, "Rh": -1.02, "Si": 1.62, "N": -2.03}, "mean_basin_volumes_Å3": {"Ba": 24.9, "Rh": 20.8, "Si": 8.9, "N": 19.1}}, "ground_state": {"method": "r²SCAN", "program": "our DFT code", "energy_above_hull_meV_per_atom": 0, "magnetic_order": "none"}, "notes_on_the_results": {"notes": ["The remaining notes are on the crystal's structure and ground state.", "The ground state's bands, in r²SCAN, touch or overlap only slightly, and that functional can close a real gap."]}, "run_times": {"this_property": ["Our DFT code, r²SCAN single point with Bader charges (8 atoms, 576 k-points): 26 s on 4 vCPUs (AMD EPYC)."]}}